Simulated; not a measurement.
{"material": "P4/nmm BaHCl(001) on Fm-3m BaO(100)", "family": "junctions of semiconductors and insulators", "design": {"substrate": "BaO", "film": "BaHCl", "fit": 1}, "method": "One abrupt interface between two stoichiometric slabs in vacuum, at 0 K, with the film strained to the substrate. Each crystal was relaxed beforehand in r²SCAN+rVV10 in VASP. The learned potential PET-MAD ranked its faces and endings, and with D3 chose the arrangement, and but for a ferromagnet set the film's thinning and inner displacements and each slab's far face, which DFT holds as they are. r²SCAN+rVV10 in our DFT code (PAW, 480 eV, dipole correction) relaxed up to 6 Å on each side of the interface, and the same atoms of each slab alone, for up to three pairs of endings. The values are those of the pair with the highest work of separation less what its two cuts cost in the potential. Band edges are those of the unstrained bulk crystals in HSE06, plus any spin–orbit shift from r²SCAN in VASP, lined up by the atoms' potentials in each slab's middle, and followed to the interface along any field there.", "check_against_measurements": {"summary": "The valence offsets were compared with published measurements on 103 pairs, whatever face was measured, and the conduction offsets on 40, many of them derived from measured gaps. They were 0.91 and 0.93 eV off (root mean square). Half of the valence offsets were within 0.38 eV, but 19 missed by over 1 eV, and the worst by 3.9 eV. Sorted afterwards, those with a face that is said to be made neutral by a partly filled plane, or with a warning of a field, did no better than predicting no change, and those with a gap of over 6 eV were about 1.2 eV off. The work and the dipole are unchecked. About a fifth of the library was added after this comparison: most of its magnets, ordered alloys and semimetals, every crystal of over 24 atoms, and those with Pr, Nd or a noble gas.", "properties": {"valence offset": {"bar": "missed, with a mean error in a change of 0.92 eV, against a bar of 0.35 and 1.76 for predicting no change", "least_change_taken_as_resolved": "0.95 eV"}, "conduction offset": {"bar": "missed, with a mean error in a change of 0.70 eV, against a bar of 0.35 and 1.42 for predicting no change", "least_change_taken_as_resolved": "0.95 eV"}}}, "known_limit": "Our DFT code often warns that a k-mesh, which is shifted off Γ, lacks the crystal's symmetry. For 107 bulk crystals with that warning, the HSE06 gaps were within 0.1 eV of VASP's. Its effect on the slabs is untested.", "warnings": ["Nothing tests whether the two crystals would react, or whether this interface could be grown. Other faces, endings or oxygen contents can give very different values."], "substrate": {"formula": "BaO", "space_group": "Fm-3m", "lattice_lengths_A": [5.516, 5.516, 5.516], "face": "(100)", "cells_in_the_ending": 1, "outer_planes_before_relaxing": "BaO, BaO at 2.8 Å", "hse06_gap_eV": 3.23, "spin_orbit_coupling_included": true, "bare_ionisation_energy_eV": 4.07, "bare_electron_affinity_eV": 0.85}, "film": {"formula": "BaHCl", "space_group": "P4/nmm", "lattice_lengths_A": [4.369, 4.369, 7.188], "face": "(001)", "cells_in_the_ending": 1, "outer_planes_before_relaxing": "Cl, Ba at 1.0 Å, H₂ at 2.5 Å", "hse06_gap_eV": 4.43, "spin_orbit_coupling_included": true, "bare_ionisation_energy_eV": 6.46, "bare_electron_affinity_eV": 2.03}, "fit": "4 cells of BaHCl(001) on 5 of BaO(100), with [010] along [01-3], in 76.1 Å² and 142 atoms; the film is strained by −0.2% and −0.2% in the plane and +0.2% along its normal", "values": {"valence_offset_eV": -2.01, "conduction_offset_eV": -0.81, "work_of_separation_J_per_m2": 0.26, "shortest_distance_across_A": 3.27, "interface_dipole_eV": 0.38, "alignment": "staggered (type II), with the lower conduction edge in BaHCl and the higher valence edge in BaO"}, "standard_errors": {}, "definitions": {"valence_offset_eV": "The film's valence edge less the substrate's.", "conduction_offset_eV": "The film's conduction edge less the substrate's.", "work_of_separation_J_per_m2": "The energy to part the interface into two relaxed slabs, with the film still strained.", "shortest_distance_across_A": "The shortest distance between an atom of the substrate and one of the film.", "interface_dipole_eV": "How far joining raises the film's levels against the substrate's, from where a common vacuum level puts them."}, "search": ["the learned potential PET-MAD, with D3's dispersion, relaxed 32 placings, and has a work of separation of 0.31 J/m² for this one", "BaO ends, before relaxing and in one cell of its face, in BaO, BaO at 2.8 Å", "BaHCl ends, before relaxing and in one cell of its face, in Cl, Ba at 1.0 Å, H₂ at 2.5 Å"], "other_endings": [], "bonding": "shortest distance across 3.27 Å (Cl–Ba, the film's atom first); contacts within 1.17 times their covalent radii and 0.7 Å of both atoms' shortest: Cl–Ba 5.3 per nm² at 3.27–3.71 Å, Ba–Ba 2.6 per nm² at 4.39 Å", "structure": {"cell_A": [[3.901, 7.801, 0.0], [-7.801, 3.901, 0.0], [0.0, 0.0, 53.76]], "symbols": "Ba O Ba O Ba O Ba O Ba O Ba O Ba O Ba O Ba O Ba O Ba O Ba O Ba O Ba O Ba O Ba O Ba O Ba O Ba O Ba O Ba O Ba O Ba O Ba O Ba O Ba O Ba O Ba O Ba O Ba O Ba O Ba O Ba O Ba O Ba O Cl Ba H H Ba Cl Cl Ba H H Ba Cl Cl Ba H H Ba Cl Cl Ba H H Ba Cl Cl Ba H H Ba Cl Cl Ba H H Ba Cl Cl Ba H H Ba Cl Cl Ba H H Ba Cl Cl Ba H H Ba Cl Cl Ba H H Ba Cl Cl Ba H H Ba Cl Cl Ba H H Ba Cl", "substrate_atoms": 70, "positions_from_the_learned_potential_A": [[-3.9, 7.8, 7.3], [-1.96, 5.84, 7.44], [-1.95, 5.85, 10.03], [-3.91, 7.81, 9.97], [-3.9, 7.8, 12.81], [-1.95, 5.85, 12.81], [-1.95, 5.85, 15.57], [-3.9, 7.8, 15.57], [-3.9, 7.8, 18.33], [-1.95, 5.85, 18.33], [-1.93, 5.86, 21.12], [-3.9, 7.78, 21.16], [-3.93, 3.93, 23.82], [-1.87, 5.93, 23.74], [-3.9, 11.7, 7.3], [-1.96, 9.74, 7.44], [-1.95, 9.76, 10.03], [-0.01, 0.0, 9.97], [-3.9, 11.7, 12.81], [-1.95, 9.75, 12.81], [-1.95, 9.75, 15.57], [-3.9, 11.7, 15.57], [-3.9, 11.7, 18.33], [-1.95, 9.75, 18.33], [-1.95, 9.75, 21.08], [3.87, 7.8, 21.17], [-3.87, 7.78, 23.85], [-1.91, 9.76, 23.6], [-0.0, 3.9, 7.3], [-5.86, 5.84, 7.44], [-5.85, 5.85, 10.03], [-0.01, 3.9, 9.97], [-0.0, 3.9, 12.81], [-5.85, 5.85, 12.81], [-5.85, 5.85, 15.57], [-0.0, 3.9, 15.57], [-0.0, 3.9, 18.33], [-5.85, 5.85, 18.33], [-5.86, 5.85, 21.11], [-0.0, 3.91, 21.11], [-3.91, 11.66, 23.83], [-5.92, 5.81, 23.71], [-0.0, 7.8, 7.3], [1.95, 5.84, 7.44], [1.95, 5.85, 10.03], [-0.01, 7.81, 9.97], [-0.0, 7.8, 12.81], [1.95, 5.85, 12.81], [1.95, 5.85, 15.57], [-0.0, 7.8, 15.57], [-0.0, 7.8, 18.33], [1.95, 5.85, 18.33], [1.95, 5.84, 21.12], [0.03, 7.8, 21.16], [0.0, 3.89, 23.86], [2.04, 5.77, 23.75], [-3.9, 3.9, 7.3], [-1.96, 1.94, 7.44], [-1.95, 1.95, 10.03], [-3.91, 3.9, 9.97], [-3.9, 3.9, 12.81], [-1.95, 1.95, 12.81], [-1.95, 1.95, 15.57], [-3.9, 3.9, 15.57], [-3.9, 3.9, 18.33], [-1.95, 1.95, 18.33], [-1.95, 1.97, 21.11], [-3.9, 3.93, 21.16], [0.02, 7.86, 23.84], [-2.0, 2.03, 23.71], [-7.01, 4.89, 46.46], [-0.18, 3.91, 45.41], [-1.16, 1.96, 43.92], [-6.04, 6.84, 43.92], [-7.01, 4.89, 42.42], [-0.18, 3.91, 41.43], [-7.01, 4.89, 39.22], [-0.18, 3.91, 38.22], [-1.16, 1.96, 36.72], [-6.03, 6.84, 36.72], [-7.01, 4.89, 35.22], [-0.18, 3.91, 34.22], [-7.01, 4.89, 32.02], [-0.18, 3.92, 31.04], [-1.15, 1.95, 29.54], [-6.02, 6.85, 29.54], [-6.98, 4.9, 28.06], [-0.18, 3.9, 27.13], [-5.06, 8.79, 46.46], [1.77, 7.81, 45.41], [0.79, 5.86, 43.92], [-4.09, 10.74, 43.92], [-5.06, 8.79, 42.42], [1.77, 7.81, 41.43], [-5.06, 8.79, 39.22], [1.77, 7.81, 38.22], [0.79, 5.86, 36.72], [-4.08, 10.74, 36.72], [-5.06, 8.79, 35.22], [1.77, 7.81, 34.22], [-5.06, 8.79, 32.02], [1.77, 7.81, 31.06], [0.78, 5.87, 29.53], [-4.09, 10.75, 29.53], [-5.07, 8.83, 28.04], [1.77, 7.83, 27.0], [-3.11, 2.94, 46.46], [-4.08, 5.86, 45.41], [-5.06, 3.91, 43.92], [-2.14, 4.89, 43.92], [-3.11, 2.94, 42.42], [-4.08, 5.86, 41.43], [-3.11, 2.94, 39.22], [-4.08, 5.86, 38.22], [-5.06, 3.91, 36.72], [-2.13, 4.89, 36.72], [-3.11, 2.94, 35.22], [-4.08, 5.86, 34.22], [-3.11, 2.94, 32.02], [-4.08, 5.87, 31.05], [-5.05, 3.91, 29.54], [-2.14, 4.88, 29.53], [-3.1, 2.91, 28.06], [-4.08, 5.86, 27.0], [-1.16, 6.84, 46.46], [-2.13, 9.76, 45.41], [-3.11, 7.81, 43.92], [-0.19, 8.79, 43.92], [-1.16, 6.84, 42.42], [-2.13, 9.76, 41.43], [-1.16, 6.84, 39.22], [-2.13, 9.76, 38.22], [-3.11, 7.81, 36.72], [-0.18, 8.79, 36.72], [-1.16, 6.84, 35.22], [-2.13, 9.76, 34.22], [-1.16, 6.84, 32.02], [-2.13, 9.76, 31.04], [-3.12, 7.81, 29.52], [-0.19, 8.77, 29.53], [-1.19, 6.82, 28.03], [-2.15, 9.77, 27.03]], "relaxed_positions_A": [[-3.9, 7.8, 7.3], [-1.96, 5.84, 7.44], [-1.95, 5.85, 10.03], [-3.91, 7.81, 9.97], [-3.9, 7.8, 12.81], [-1.95, 5.85, 12.81], [-1.95, 5.85, 15.57], [-3.9, 7.8, 15.57], [-3.9, 7.8, 18.33], [-1.95, 5.85, 18.33], [-1.94, 5.85, 21.12], [-3.9, 7.78, 21.2], [-3.94, 3.93, 23.83], [-1.88, 5.92, 23.74], [-3.9, 11.7, 7.3], [-1.96, 9.74, 7.44], [-1.95, 9.76, 10.03], [-0.01, 0.0, 9.97], [-3.9, 11.7, 12.81], [-1.95, 9.75, 12.81], [-1.95, 9.75, 15.57], [-3.9, 11.7, 15.57], [-3.9, 11.7, 18.33], [-1.95, 9.75, 18.33], [-1.95, 9.75, 21.09], [3.88, 7.8, 21.2], [-3.86, 7.78, 23.84], [-1.92, 9.76, 23.62], [-0.0, 3.9, 7.3], [-5.86, 5.84, 7.44], [-5.85, 5.85, 10.03], [-0.01, 3.9, 9.97], [0.0, 3.9, 12.81], [-5.85, 5.85, 12.81], [-5.85, 5.85, 15.57], [0.0, 3.9, 15.57], [0.0, 3.9, 18.33], [-5.85, 5.85, 18.33], [-5.86, 5.85, 21.11], [-0.0, 3.91, 21.13], [-3.91, 11.66, 23.83], [-5.92, 5.81, 23.71], [-0.0, 7.8, 7.3], [1.95, 5.84, 7.44], [1.95, 5.85, 10.03], [-0.01, 7.81, 9.97], [0.0, 7.8, 12.81], [1.95, 5.85, 12.81], [1.95, 5.85, 15.57], [0.0, 7.8, 15.57], [0.0, 7.8, 18.33], [1.95, 5.85, 18.33], [1.95, 5.84, 21.12], [0.03, 7.8, 21.19], [-0.01, 3.9, 23.85], [2.01, 5.78, 23.74], [-3.9, 3.9, 7.3], [-1.96, 1.94, 7.44], [-1.95, 1.95, 10.03], [-3.91, 3.9, 9.97], [-3.9, 3.9, 12.81], [-1.95, 1.95, 12.81], [-1.95, 1.95, 15.57], [-3.9, 3.9, 15.57], [-3.9, 3.9, 18.33], [-1.95, 1.95, 18.33], [-1.95, 1.96, 21.11], [-3.9, 3.93, 21.19], [0.03, 7.84, 23.84], [-2.0, 2.02, 23.72], [-7.01, 4.89, 46.43], [-0.18, 3.91, 45.39], [-1.16, 1.96, 43.89], [-6.04, 6.84, 43.89], [-7.01, 4.89, 42.4], [-0.18, 3.91, 41.4], [-7.01, 4.89, 39.2], [-0.18, 3.91, 38.2], [-1.16, 1.96, 36.7], [-6.03, 6.84, 36.7], [-7.01, 4.89, 35.2], [-0.18, 3.91, 34.2], [-7.01, 4.89, 31.99], [-0.18, 3.91, 30.99], [-1.15, 1.95, 29.51], [-6.02, 6.85, 29.5], [-6.98, 4.9, 28.01], [-0.18, 3.9, 27.12], [-5.06, 8.79, 46.43], [1.77, 7.81, 45.39], [0.79, 5.86, 43.89], [-4.09, 10.74, 43.89], [-5.06, 8.79, 42.4], [1.77, 7.81, 41.4], [-5.06, 8.79, 39.2], [1.77, 7.81, 38.2], [0.79, 5.86, 36.7], [-4.08, 10.74, 36.7], [-5.06, 8.79, 35.2], [1.77, 7.81, 34.2], [-5.06, 8.79, 31.99], [1.76, 7.81, 31.0], [0.79, 5.87, 29.5], [-4.09, 10.75, 29.5], [-5.07, 8.82, 27.99], [1.76, 7.82, 26.99], [-3.11, 2.94, 46.43], [-4.09, 5.86, 45.39], [-5.06, 3.91, 43.89], [-2.14, 4.89, 43.89], [-3.11, 2.94, 42.4], [-4.08, 5.86, 41.4], [-3.11, 2.94, 39.2], [-4.08, 5.86, 38.2], [-5.06, 3.91, 36.7], [-2.13, 4.89, 36.7], [-3.11, 2.94, 35.2], [-4.08, 5.86, 34.2], [-3.11, 2.94, 31.99], [-4.08, 5.87, 31.0], [-5.05, 3.92, 29.5], [-2.14, 4.88, 29.5], [-3.1, 2.91, 28.01], [-4.07, 5.86, 26.99], [-1.16, 6.84, 46.43], [-2.13, 9.76, 45.39], [-3.11, 7.81, 43.89], [-0.19, 8.79, 43.89], [-1.16, 6.84, 42.4], [-2.13, 9.76, 41.4], [-1.16, 6.84, 39.2], [-2.13, 9.76, 38.2], [-3.11, 7.81, 36.7], [-0.18, 8.79, 36.7], [-1.16, 6.84, 35.2], [-2.13, 9.76, 34.2], [-1.16, 6.84, 31.99], [-2.14, 9.76, 30.98], [-3.12, 7.81, 29.49], [-0.18, 8.78, 29.49], [-1.19, 6.82, 27.99], [-2.15, 9.77, 27.03]], "largest_force_eV_per_A": 0.009}, "run_times": ["structure search with the learned potential PET-MAD and D3 (142 atoms): 96 s on 16 vCPUs (Intel Xeon).", "r²SCAN+rVV10 potentials and edges of a bulk crystal in our DFT code, 2 runs (2 to 6 atoms): 4 to 5 s each on 16 vCPUs (AMD EPYC).", "HSE06 band edges of a bulk crystal in our DFT code, 2 runs (2 to 6 atoms): 5 to 6 s each on 16 vCPUs (AMD EPYC).", "r²SCAN+rVV10 relaxation of a slab in our DFT code, 3 runs (70 to 142 atoms): 24 to 238 s each on 16 vCPUs (AMD EPYC).", "r²SCAN+rVV10 single point of a slab in our DFT code, 3 runs (70 to 142 atoms): 55 to 224 s each on 16 vCPUs (AMD EPYC)."]}